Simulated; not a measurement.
{"formula": "Ba2Ag2NpS5", "space_group": "C2/m", "property": "Bader charges", "method": {"name": "r²SCAN+rVV10, with Bader's analysis of the density", "program": "our DFT code", "known_error": "In our tests on over 100 crystals, our DFT code's and VASP's mean charges of an element differed by 0.01 e in the median, and by about 0.3 e at most, in perchlorates, where our DFT code's match a calculation with all the electrons."}, "notes": ["Sites are numbered by element in the order of the structure's list, and are given only where an element's atoms differ by 0.05 e or more.", "A Bader charge is not an oxidation state: in a salt it's usually smaller, and in an alloy it also counts how the atoms share the space.", "Our own script averages the atoms' charges, and gives any maximum of the density on a bond between two like atoms of a non-metal or metalloid to those atoms.", "The values leave out spin–orbit coupling.", "The remaining notes are on the crystal's structure and ground state.", "A partly filled 5f shell has several states in r²SCAN, and a calculation can end in one that is up to 0.1 eV per atom above the lowest, with another gap and another ranking of the magnetic orders.", "The ground state's moments on neptunium are the spins alone, without the orbital moments that spin–orbit coupling brings. The real moments on neptunium, and their order, may be quite different, or they may vanish.", "r²SCAN puts the filled 5f levels of neptunium too high and the empty ones too low, so the real gap may be much wider than r²SCAN's.", "r²SCAN+rVV10 can choose the wrong magnetic order, or give one to a crystal that really has none."], "caution": "The crystal's structure or ground state is in some doubt; see the notes after the results.", "values": {"mean_charges_e": {"Ag": 0.34, "Ba": 1.48, "Np": 2.0, "S": -1.13}, "charges_of_unlike_sites_e": {"S1": -1.19, "S2": -1.04, "S3": -1.19}, "mean_basin_volumes_Å3": {"Ag": 20.3, "Ba": 26.3, "Np": 19.3, "S": 27.6}}, "structure": {"cell": {"a": 13.854, "b": 4.179, "c": 9.883, "beta": 118.88}, "sites": [["Ag", "4i", 0.422, 0, 0.6811], ["Ba", "4i", 0.1672, 0, 0.7224], ["Np", "2a", 0, 0, 0], ["S", "2d", 0, 0.5, 0.5], ["S", "4i", 0.1663, 0, 0.2896], ["S", "4i", 0.3911, 0, 0.0565]], "relaxed_in": "r²SCAN+rVV10", "starting_structure": "a guess, made by putting other elements into another crystal's structure, and relaxing or resizing it with learned potentials"}, "ground_state": {"method": "r²SCAN+rVV10", "program": "our DFT code", "energy_above_hull_meV_per_atom": 0, "magnetic_order": "ferromagnetic", "kind_of_order_is_decided_in_this_method": false}, "notes_on_the_results": {"notes": ["The remaining notes are on the crystal's structure and ground state.", "The magnetic order is undecided, since the lowest states are too close to rank with confidence.", "The magnetic order is in doubt, since the runs that ranked the orders may have filled the orbitals differently."]}, "run_times": {"this_property": ["Our DFT code, r²SCAN+rVV10 single point with Bader charges (10 atoms, 144 k-points, spin-polarised): 26 s on 16 vCPUs (AMD EPYC)."]}}